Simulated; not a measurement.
{"material": "P6₃/mmc Nb₂GaC(0001) on P-3m1 SrMg₂As₂(10-11)", "family": "metals on semiconductors and insulators", "design": {"substrate": "SrMg2As2", "film": "Nb2GaC", "fit": 1}, "method": "One abrupt interface between two stoichiometric slabs in vacuum, at 0 K, with the film strained to the substrate. Indices are on the axes of each space group's standard setting. Each crystal was relaxed beforehand in r²SCAN+rVV10 in VASP. The learned potential PET-MAD ranked its faces and endings, and with D3 chose the arrangement, and but for magnetic metals and some other magnets set the film's thinning and inner displacements and each slab's far face, which DFT holds as they are. r²SCAN+rVV10 in our DFT code (PAW, 480 eV, dipole correction) relaxed up to 6 Å on each side of the interface, and the same atoms of each slab alone, for up to three pairs of endings. The values are those of the pair with the highest work of separation less the cost of its two cuts, which is the potential's less what the bare slabs gain in DFT. Band edges are those of the unstrained bulk crystals in HSE06, plus any spin–orbit shift from r²SCAN in VASP, lined up by the atoms' potentials in each slab's middle, and followed to the interface along any field there.", "check_against_measurements": {"summary": "The barriers were compared with published measurements on 249 pairs, whatever face was measured and with a pair's two barriers related by its measured gap, and were 0.45 eV off for electrons and 0.53 for holes (root mean square), with the largest misses on wide gaps. Their differences between two substrates under one metal beat predicting none, though for electrons only narrowly without the gaps of over 5 eV, but those between two metals on one substrate didn't: they were 0.44 eV off against 0.38, though 70% of those measured at 0.2 eV or more had the right sign. The works were compared with those of 62 pairs, mostly from liquid drops on ceramics or glass and then raised by 28% (the median by which the solid metals' calculated surface energies exceed their liquids' measured surface tensions), and were 0.76 J/m² too high on average, most of all on nitrides, SiC and diamond, and their differences were worse than predicting none (1.04 against 0.54 J/m²). The dipole is unchecked. Where two metals' barriers were calculated to differ by 0.65 eV or more, the measured difference was typically a third of that, so a ranking of metals is the calculation's, and may not hold in real contacts. The 25 electron barriers that were calculated at 0.6 eV or less, with 1.5 eV or more for holes, were 0.5 eV too low on average. About a fifth of the library was added after this comparison: most of its magnets, ordered alloys and semimetals, every crystal of over 24 atoms, and those with Pr, Nd or a noble gas. Eleven electron barriers with those metals, seven of them Cr's, were then 0.77 eV off, or 0.43 without Cr on BN, which was 2.2 eV too low. Three more were stopped unfinished.", "properties": {"electron barrier": {"bar": "missed, with an error in a change of substrate of 0.63 eV, against a bar of 0.40 and 1.31 for predicting no change", "least_change_taken_as_resolved": "0.65 eV"}, "hole barrier": {"bar": "missed, with an error in a change of substrate of 0.80 eV, against a bar of 0.40 and 1.71 for predicting no change", "least_change_taken_as_resolved": "0.8 eV"}}, "failed": {"a barrier's change between two metals on one substrate": "an error of 0.44 eV, against a bar of 0.40 and 0.38 for predicting no change", "work of separation": "an error in a change of 1.04 J/m², against a bar of 0.45 and 0.54 for predicting no change"}}, "known_limit": "Against measurements of liquid metals on crystals with a gap, this method's works of separation did worse than predicting no change. They are those of ideal, clean faces, and can be many times the measured ones, above all on diamond, SiC and nitrides.", "warnings": ["Nothing tests how far the two crystals would react in time, or whether this interface could be grown. Other faces, endings or oxygen contents can give very different values."], "caution": "Some of these results are doubtful; see the notes after them.", "substrate": {"formula": "SrMg2As2", "space_group": "P-3m1", "lattice_lengths_A": [4.402, 4.402, 7.389], "face": "(10-11)", "cells_in_the_ending": 1, "outer_planes_before_relaxing": "Mg, SrAs at 0.9 Å, As at 1.2 Å, Mg at 2.0 Å", "on_the_relaxed_bare_face": "each element's outermost atom lies at a depth of 0.0 Å for Mg, 0.4 Å for As and 0.7 Å for Sr", "hse06_gap_eV": 1.86, "r2scan_rvv10_gap_without_spin_orbit_coupling_eV": 1.7, "spin_orbit_coupling_included": true, "bare_ionisation_energy_eV": 4.01, "bare_electron_affinity_eV": 2.15}, "film": {"formula": "Nb2GaC", "space_group": "P6_3/mmc", "lattice_lengths_A": [3.126, 3.126, 13.54], "face": "(0001)", "cells_in_the_ending": 1, "outer_planes_before_relaxing": "Nb, C at 1.2 Å, Nb at 2.5 Å", "on_the_relaxed_bare_face": "each element's outermost atom lies at a depth of 0.0 Å for Nb, 1.2 Å for C and 4.6 Å for Ga", "note": "The lattice lengths are the unstrained crystal's, and the bare levels the strained film's.", "bare_work_function_eV": 4.73}, "fit": "13 cells of Nb₂GaC(0001) on 3 of SrMg₂As₂(10-11), with [4-510] along [2-1-1-3], in 109.8 Å² and 194 atoms; the film is strained by +4.2% and −4.2% in the plane and +0.1% along its normal", "values": {"electron_barrier_eV": 0.26, "hole_barrier_eV": 1.6, "work_of_separation_J_per_m2": 1.68, "shortest_distance_across_A": 2.58, "interface_dipole_eV": 2.32}, "standard_errors": {}, "definitions": {"electron_barrier_eV": "The substrate's conduction edge less the Fermi level.", "hole_barrier_eV": "The Fermi level less the substrate's valence edge.", "work_of_separation_J_per_m2": "The energy to part the interface into two relaxed slabs, with the film still strained.", "shortest_distance_across_A": "The shortest distance between an atom of the substrate and one of the film.", "interface_dipole_eV": "How far joining raises the film's levels against the substrate's, from where a common vacuum level puts them."}, "search": ["the learned potential PET-MAD, with D3's dispersion, relaxed 32 placings of 2 pairs of endings, and has a work of separation of 2.04 J/m² for this one", "SrMg₂As₂ ends, before relaxing and in one cell of its face, in Mg, SrAs at 0.9 Å, As at 1.2 Å, Mg at 2.0 Å", "Nb₂GaC ends, before relaxing and in one cell of its face, in Nb, C at 1.2 Å, Nb at 2.5 Å"], "other_endings": ["in the same DFT with Nb₂GaC ending in Ga, Nb at 2.2 Å, which ranks 0.72 J/m² behind: electron barrier 0.39 eV, hole barrier 1.47 eV, dipole +2.02 eV and work of separation 0.94 J/m², with a bare work function of 4.57 eV for Nb₂GaC and Ga–Mg nearest across (its joined cell's furthest atom, of Ga, moved 1.07 Å)"], "bonding": "shortest distance across 2.58 Å (Nb–As, the film's atom first); contacts within 1.17 times their covalent radii and 0.7 Å of both atoms' shortest: Nb–As 15.5 per nm² at 2.58–3.05 Å, Nb–Mg 10.9 per nm² at 2.88–3.53 Å, Nb–Sr 4.6 per nm² at 3.27–3.54 Å", "structure": {"cell_A": [[2.201, 8.314, 0.0], [-13.206, 0.0, 0.0], [0.0, 0.0, 44.8]], "symbols": "Mg As Sr As Mg Mg As Sr As Mg Mg As Sr As Mg Mg As Sr As Mg Mg As Sr As Mg Mg As Sr As Mg Mg As Sr As Mg Mg As Sr As Mg Mg As Sr As Mg Mg As Sr As Mg Mg As Sr As Mg Mg As Sr As Mg Mg As Sr As Mg Mg As Sr As Mg Mg As Sr As Mg Mg As Sr As Mg Mg As Sr As Mg Mg As Sr As Mg Ga Nb C Nb Ga Nb C Nb Ga Nb C Nb Ga Nb C Nb Ga Nb C Nb Ga Nb C Nb Ga Nb C Nb Ga Nb C Nb Ga Nb C Nb Ga Nb C Nb Ga Nb C Nb Ga Nb C Nb Ga Nb C Nb Ga Nb C Nb Ga Nb C Nb Ga Nb C Nb Ga Nb C Nb Ga Nb C Nb Ga Nb C Nb Ga Nb C Nb Ga Nb C Nb Ga Nb C Nb Ga Nb C Nb Ga Nb C Nb Ga Nb C Nb Ga Nb C Nb", "substrate_atoms": 90, "positions_from_the_learned_potential_A": [[-6.6, 4.29, 6.63], [-8.8, 5.59, 7.04], [-6.6, 7.93, 7.31], [-6.6, 1.86, 7.54], [-8.8, 3.1, 8.38], [-8.8, 6.01, 9.69], [-6.6, 7.33, 10.44], [-6.6, 1.33, 10.71], [-8.8, 3.62, 10.98], [-6.6, 4.93, 11.7], [-6.6, 7.78, 13.09], [-6.6, 0.76, 13.85], [-8.8, 3.07, 14.09], [-6.6, 5.38, 14.33], [-8.8, 6.68, 15.09], [-6.6, 1.21, 16.48], [-8.8, 2.51, 17.24], [-6.6, 4.82, 17.48], [-8.8, 7.12, 17.72], [-8.8, 0.11, 18.48], [-8.8, 2.96, 19.86], [-6.61, 4.32, 20.45], [-8.83, 6.51, 20.69], [-8.78, 0.51, 21.07], [-6.6, 1.8, 21.92], [-6.65, 4.51, 22.97], [-8.79, 5.5, 24.54], [-6.74, 7.66, 23.83], [-6.56, 0.67, 24.9], [-8.13, 2.76, 24.46], [-2.2, 4.29, 6.63], [-4.4, 5.59, 7.04], [-2.2, 7.93, 7.31], [-2.2, 1.86, 7.54], [-4.4, 3.1, 8.38], [-4.4, 6.01, 9.69], [-2.2, 7.33, 10.44], [-2.2, 1.33, 10.71], [-4.4, 3.62, 10.98], [-2.2, 4.93, 11.7], [-2.2, 7.78, 13.09], [-2.2, 0.76, 13.85], [-4.4, 3.07, 14.09], [-2.2, 5.38, 14.33], [-4.4, 6.68, 15.09], [-2.2, 1.21, 16.48], [-4.4, 2.51, 17.24], [-2.2, 4.82, 17.48], [-4.4, 7.12, 17.72], [-4.4, 0.11, 18.48], [-4.4, 2.96, 19.86], [-2.22, 4.23, 21.05], [-4.4, 6.51, 20.69], [-4.42, 0.51, 21.05], [-2.23, 1.75, 21.94], [-2.45, 4.25, 24.27], [-4.82, 5.46, 24.64], [-2.19, 7.49, 23.73], [-2.41, 1.35, 24.67], [-5.03, 2.69, 24.49], [-11.01, 4.29, 6.63], [-0.0, 5.59, 7.04], [-11.01, 7.93, 7.31], [-11.01, 1.86, 7.54], [-0.0, 3.1, 8.38], [-0.0, 6.01, 9.69], [-11.01, 7.33, 10.44], [-11.01, 1.33, 10.71], [-0.0, 3.62, 10.98], [-11.0, 4.93, 11.7], [-11.0, 7.78, 13.09], [-11.0, 0.76, 13.85], [-0.0, 3.07, 14.09], [-11.0, 5.38, 14.33], [0.0, 6.68, 15.09], [-11.0, 1.21, 16.48], [0.0, 2.51, 17.24], [-11.0, 4.82, 17.48], [-0.0, 7.12, 17.72], [0.0, 0.11, 18.48], [-0.0, 2.96, 19.86], [-10.99, 4.21, 20.88], [0.02, 6.47, 20.82], [0.0, 0.52, 21.1], [-10.97, 1.74, 21.86], [-10.88, 4.37, 23.63], [0.09, 5.81, 24.58], [-10.79, 7.9, 23.96], [-10.65, 1.73, 24.65], [0.06, 2.92, 24.65], [-0.07, 6.23, 38.17], [-1.82, 5.98, 36.06], [-0.87, 4.48, 34.84], [-0.09, 6.17, 33.61], [-1.87, 5.92, 31.45], [-0.08, 6.18, 29.27], [-0.87, 4.46, 28.07], [-1.77, 5.93, 26.82], [-10.73, 8.15, 38.17], [0.72, 7.9, 36.06], [1.67, 6.4, 34.84], [-10.75, 8.09, 33.61], [0.67, 7.83, 31.45], [-10.77, 8.08, 29.26], [1.67, 6.43, 28.01], [0.66, 7.9, 26.73], [-5.31, 5.59, 38.17], [-7.07, 5.34, 36.06], [-6.12, 3.84, 34.84], [-5.34, 5.53, 33.61], [-7.11, 5.28, 31.45], [-5.34, 5.55, 29.28], [-6.12, 3.9, 28.1], [-7.04, 5.33, 26.71], [-2.77, 7.51, 38.17], [-4.53, 7.26, 36.06], [-3.58, 5.76, 34.84], [-2.8, 7.45, 33.61], [-4.57, 7.19, 31.45], [-2.78, 7.45, 29.26], [-3.54, 5.77, 28.07], [-4.51, 7.22, 26.82], [-2.44, 1.11, 38.17], [-4.19, 0.87, 36.06], [-1.04, 7.68, 34.84], [-2.46, 1.06, 33.61], [-4.24, 0.8, 31.45], [-2.47, 1.04, 29.27], [-1.04, 7.69, 28.01], [-4.25, 0.89, 26.76], [0.1, 3.03, 38.17], [-1.65, 2.78, 36.06], [-0.7, 1.28, 34.84], [0.08, 2.98, 33.61], [-1.7, 2.72, 31.45], [0.07, 2.97, 29.29], [-0.73, 1.25, 28.05], [-1.69, 2.76, 26.88], [-8.02, 6.87, 38.17], [-9.78, 6.62, 36.06], [-8.82, 5.12, 34.84], [-8.04, 6.81, 33.61], [-9.82, 6.56, 31.45], [-8.02, 6.81, 29.26], [-8.8, 5.12, 28.03], [-9.74, 6.6, 26.85], [-7.68, 0.47, 38.17], [-9.44, 0.23, 36.06], [-6.28, 7.04, 34.84], [-7.71, 0.42, 33.61], [-9.48, 0.16, 31.45], [-7.72, 0.42, 29.27], [-6.3, 7.05, 28.0], [-9.46, 0.33, 26.86], [-5.14, 2.39, 38.17], [-6.9, 2.14, 36.06], [-5.95, 0.64, 34.84], [-5.17, 2.34, 33.61], [-6.94, 2.08, 31.45], [-5.16, 2.34, 29.31], [-5.95, 0.62, 28.1], [-6.88, 2.19, 26.98], [-2.61, 4.31, 38.17], [-4.36, 4.06, 36.06], [-3.41, 2.56, 34.84], [-2.63, 4.26, 33.61], [-4.41, 4.0, 31.45], [-2.62, 4.26, 29.3], [-3.44, 2.54, 28.08], [-4.35, 4.1, 26.92], [-10.39, 1.75, 38.17], [-12.15, 1.51, 36.06], [-11.19, 0.0, 34.84], [-10.41, 1.7, 33.61], [-12.19, 1.44, 31.45], [-10.42, 1.7, 29.31], [-8.99, 8.3, 28.06], [-12.14, 1.51, 26.91], [-7.85, 3.67, 38.17], [-9.61, 3.42, 36.06], [-8.66, 1.92, 34.84], [-7.88, 3.62, 33.61], [-9.65, 3.36, 31.45], [-7.9, 3.66, 29.29], [-8.69, 1.98, 28.08], [-9.66, 3.47, 26.76], [-10.56, 4.95, 38.17], [0.89, 4.7, 36.06], [-11.36, 3.2, 34.84], [-10.58, 4.89, 33.61], [0.84, 4.64, 31.45], [-10.59, 4.9, 29.27], [-11.36, 3.21, 28.08], [0.88, 4.7, 26.87]], "relaxed_positions_A": [[-6.6, 4.29, 6.63], [-8.8, 5.59, 7.04], [-6.6, 7.93, 7.31], [-6.6, 1.86, 7.54], [-8.8, 3.1, 8.38], [-8.8, 6.01, 9.69], [-6.6, 7.33, 10.44], [-6.6, 1.33, 10.71], [-8.8, 3.62, 10.98], [-6.6, 4.93, 11.7], [-6.6, 7.78, 13.09], [-6.6, 0.76, 13.85], [-8.8, 3.07, 14.09], [-6.6, 5.38, 14.33], [-8.8, 6.68, 15.09], [-6.6, 1.21, 16.48], [-8.8, 2.51, 17.24], [-6.6, 4.82, 17.48], [-8.8, 7.12, 17.72], [-8.8, 0.11, 18.48], [-8.8, 2.96, 19.86], [-6.61, 4.33, 20.46], [-8.82, 6.53, 20.77], [-8.77, 0.54, 21.06], [-6.57, 1.82, 22.0], [-6.65, 4.61, 23.01], [-8.78, 5.61, 24.44], [-6.73, 7.74, 23.89], [-6.53, 0.72, 24.96], [-8.15, 2.87, 24.54], [-2.2, 4.29, 6.63], [-4.4, 5.59, 7.04], [-2.2, 7.93, 7.31], [-2.2, 1.86, 7.54], [-4.4, 3.1, 8.38], [-4.4, 6.01, 9.69], [-2.2, 7.33, 10.44], [-2.2, 1.33, 10.71], [-4.4, 3.62, 10.98], [-2.2, 4.93, 11.7], [-2.2, 7.78, 13.09], [-2.2, 0.76, 13.85], [-4.4, 3.07, 14.09], [-2.2, 5.38, 14.33], [-4.4, 6.68, 15.09], [-2.2, 1.21, 16.48], [-4.4, 2.51, 17.24], [-2.2, 4.82, 17.48], [-4.4, 7.12, 17.72], [-4.4, 0.11, 18.48], [-4.4, 2.96, 19.86], [-2.22, 4.24, 20.78], [-4.39, 6.52, 20.73], [-4.39, 0.53, 21.06], [-2.19, 1.85, 22.01], [-2.45, 4.27, 24.5], [-4.79, 5.53, 24.73], [-2.16, 7.56, 23.8], [-2.38, 1.38, 24.77], [-5.06, 2.77, 24.55], [-11.01, 4.29, 6.63], [-0.0, 5.59, 7.04], [-11.01, 7.93, 7.31], [-11.01, 1.86, 7.54], [-0.0, 3.1, 8.38], [-0.0, 6.01, 9.69], [-11.01, 7.33, 10.44], [-11.01, 1.33, 10.71], [-0.0, 3.62, 10.98], [-11.0, 4.93, 11.7], [-11.0, 7.78, 13.09], [-11.0, 0.76, 13.85], [0.0, 3.07, 14.09], [-11.0, 5.38, 14.33], [0.0, 6.68, 15.09], [-11.0, 1.21, 16.48], [0.0, 2.51, 17.24], [-11.0, 4.82, 17.48], [0.0, 7.12, 17.72], [0.0, 0.11, 18.48], [0.0, 2.96, 19.86], [-10.99, 4.23, 20.79], [0.02, 6.47, 20.85], [0.0, 0.53, 21.07], [-10.99, 1.81, 21.91], [-10.91, 4.45, 23.66], [0.12, 5.87, 24.7], [-10.79, 8.02, 24.0], [-10.66, 1.83, 24.73], [0.06, 2.99, 24.64], [-0.09, 6.22, 38.26], [-1.85, 5.98, 36.16], [-0.89, 4.48, 34.93], [-0.11, 6.17, 33.7], [-1.89, 5.91, 31.54], [-0.1, 6.2, 29.38], [-0.89, 4.48, 28.17], [-1.79, 5.96, 26.95], [-10.76, 8.14, 38.26], [0.69, 7.9, 36.16], [1.65, 6.4, 34.93], [-10.78, 8.09, 33.7], [0.65, 7.83, 31.54], [-10.8, 8.08, 29.34], [1.66, 6.43, 28.1], [0.62, 7.9, 26.81], [-5.34, 5.58, 38.26], [-7.1, 5.34, 36.16], [-6.14, 3.84, 34.93], [-5.36, 5.53, 33.7], [-7.14, 5.27, 31.54], [-5.37, 5.55, 29.39], [-6.15, 3.9, 28.18], [-7.04, 5.37, 26.78], [-2.8, 7.5, 38.26], [-4.56, 7.26, 36.16], [-3.6, 5.76, 34.93], [-2.82, 7.45, 33.7], [-4.6, 7.19, 31.54], [-2.82, 7.46, 29.35], [-3.57, 5.79, 28.15], [-4.56, 7.24, 26.87], [-2.46, 1.11, 38.26], [-4.22, 0.86, 36.16], [-1.06, 7.68, 34.93], [-2.48, 1.05, 33.7], [-4.26, 0.8, 31.54], [-2.49, 1.03, 29.37], [-1.06, 7.7, 28.11], [-4.24, 0.9, 26.87], [0.08, 3.03, 38.26], [-1.68, 2.78, 36.16], [-0.72, 1.28, 34.93], [0.06, 2.97, 33.7], [-1.72, 2.71, 31.54], [0.05, 2.97, 29.39], [-0.74, 1.25, 28.13], [-1.71, 2.76, 26.98], [-8.05, 6.86, 38.26], [-9.81, 6.62, 36.16], [-8.85, 5.12, 34.93], [-8.07, 6.81, 33.7], [-9.85, 6.55, 31.54], [-8.06, 6.8, 29.34], [-8.83, 5.11, 28.09], [-9.76, 6.59, 26.92], [-7.71, 0.47, 38.26], [-9.47, 0.22, 36.16], [-6.31, 7.04, 34.93], [-7.73, 0.41, 33.7], [-9.51, 0.16, 31.54], [-7.74, 0.42, 29.39], [-6.31, 7.05, 28.11], [-9.49, 0.3, 26.99], [-5.17, 2.39, 38.26], [-6.93, 2.14, 36.16], [-5.97, 0.64, 34.93], [-5.19, 2.33, 33.7], [-6.97, 2.07, 31.54], [-5.18, 2.35, 29.41], [-5.96, 0.63, 28.18], [-6.9, 2.18, 27.06], [-2.63, 4.3, 38.26], [-4.39, 4.06, 36.16], [-3.43, 2.56, 34.93], [-2.65, 4.25, 33.7], [-4.43, 3.99, 31.54], [-2.65, 4.28, 29.4], [-3.45, 2.57, 28.18], [-4.4, 4.11, 27.01], [-10.42, 1.75, 38.26], [-12.18, 1.5, 36.16], [-11.22, 0.0, 34.93], [-10.44, 1.69, 33.7], [-12.22, 1.44, 31.54], [-10.44, 1.7, 29.42], [-9.02, 8.3, 28.15], [-12.14, 1.5, 26.98], [-7.88, 3.67, 38.26], [-9.64, 3.42, 36.16], [-8.68, 1.92, 34.93], [-7.9, 3.61, 33.7], [-9.68, 3.35, 31.54], [-7.92, 3.66, 29.37], [-8.7, 1.95, 28.17], [-9.69, 3.42, 26.92], [-10.59, 4.94, 38.26], [0.86, 4.7, 36.16], [-11.39, 3.2, 34.93], [-10.61, 4.89, 33.7], [0.82, 4.63, 31.54], [-10.61, 4.91, 29.37], [-11.4, 3.19, 28.19], [0.86, 4.71, 26.98]], "largest_force_eV_per_A": 0.042}, "notes_on_the_results": {"warnings": ["The joined cell has rearranged, moving an atom of As in SrMg₂As₂ by 1.7 Å, and another search could end elsewhere."]}, "run_times": ["structure search with the learned potential PET-MAD and D3 (194 atoms): 401 s on 16 vCPUs (AMD EPYC).", "r²SCAN+rVV10 potentials and edges of a bulk crystal in our DFT code (5 atoms): 5 s on 16 vCPUs (AMD EPYC).", "HSE06 band edges of a bulk crystal in our DFT code (5 atoms): 12 s on 16 vCPUs (AMD EPYC).", "r²SCAN+rVV10 relaxation of a slab in our DFT code, 5 runs (90 to 194 atoms): 55 to 848 s each on 16 vCPUs (AMD EPYC, Intel Xeon).", "r²SCAN+rVV10 single point of a slab in our DFT code, 2 runs (194 atoms): 375 to 395 s each on 60 vCPUs (Intel Xeon).", "r²SCAN+rVV10 single point of a slab in our DFT code, 3 runs (90 to 104 atoms): 57 to 202 s each on 16 vCPUs (AMD EPYC)."]}